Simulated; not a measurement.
{"film": "amorphous Ga–Zn oxide (Ga:Zn = 5:1)", "defect": "an added O₂ molecule", "series": "O₂ molecules in amorphous Ga–Zn oxide (Ga:Zn = 5:1), from site to site", "method": "Plane-wave PAW DFT in our DFT code, at the one k-point (¼, ¼, ¼) and at the film's own fixed lattice. r²SCAN found the structures, with the middle of a smooth cutoff at 330 eV in the searches and then at 540 eV. HSE06, DD-PBE0 and HISS are single points at those structures, at 510 eV. DD-PBE0 has 1/ε∞ = 0.309 of exact exchange, by the film's calculated ε∞, and HISS is a double range-separated hybrid. An even number of electrons was relaxed without spin, and then tested for a lower magnetic state in r²SCAN, but not in the hybrids. \"HSE06, relaxed\" is no single point, but has each structure converged again in HSE06. At each charge DFT relaxed starting structures about the site. Where a first round of those gave a form of the wanted sort, with an even number of electrons, a learned potential proposed more. The lowest form of that sort was taken, which needn't be the lowest in the cell. Where hops were searched, it then settled, step by step, into any lower minimum that it reaches with its charge kept, either over less than 0.2 eV or, if that minimum is no hop away, by a way no higher than its lowest hop. The film wasn't annealed about it. The two added O stay bonded: as a molecule at 0, a superoxide at −1 and a peroxide at −2. Unlike other even forms, the molecule was relaxed with spin, as a triplet, and has to keep at least 1.4 of its spin of 2 on its own atoms. Two separate added O may lie lower, and so may the charge −4, as two oxide ions. The first starts lay within about 3.5 Å of the chosen O, and were followed wherever they relaxed to. No dispersion correction was added, which would lower a molecule's energy in the film. Its turning and rattling are treated as harmonic vibrations, which is crude in a wide void. A hop moves the defect by over 1.5 Å, or changes which anions are bonded to each other. It keeps its charge all the way, and in r²SCAN has a barrier back of at least 0.15 eV. Ways on which the charge leaves for a band weren't aimed at, and don't count. A hop may only cross the void that it's in, and leaving that can take several times as much, so the lowest doesn't show how mobile it is. It starts beside its cell's widest void, so the barriers to leaving that are probably higher than those between narrower places. Only the triplet's moves to other voids were aimed at, and at most sites only to those in which the molecule has at least 1.6 of its spin. That shuts out narrow voids, and any where it shares its spin with the film's O. A way counts if it keeps 1.4 at every minimum, though it may have less at a saddle. Splitting, or bonding to the film's O as a singlet, may be easier. A hop's barrier is r²SCAN's highest saddle over the start, with no zero-point energy or correction for images. Where it has several, those within 0.1 eV of that one were tested too, and some lower ones, as where its prefactor is large. Its rate adds the waiting time over any of them that lengthens the wait by a quarter or more in some method. An untested one may still be the slowest. A rate is along that one way, and counts no time in any minimum but the start. A hop's end may fall further. A single hop may be undone, so these aren't the activation energies of diffusion. Climbing-image nudged elastic bands (NEBs) ran towards the likeliest neighbouring minima. A saddle was sought at each hump, and any that converged was relaxed down both sides, until saddles, or NEBs with no hump, joined the two ends, or a few rounds had run. The lowest hops found are given, with each sort of end in turn. Rates are from harmonic transition-state theory with quantum modes and no thermal expansion, times Skodje and Truhlar's tunnelling factor for a parabolic barrier. A prefactor is one saddle's rate divided by exp(−barrier/kT), so it includes the zero-point energy, which the barrier leaves out. Every method's rate has r²SCAN's prefactor, in which any other mode within 15 cm⁻¹ of zero counts as 15. The modes are the whole cell's, at the lower cutoff. Structures and charges are r²SCAN's. A way that was still unjoined after a few rounds of NEBs was dropped, unless those put it under every joined hop, in which case more were run. In, Ga and Zn count as bonded to O, F or N within 2.65, 2.35 and 2.5 Å, and to Cl within 0.35 more. Two anions are bonded within 2.1 Å, or 2.3 with Cl. A metal's count of O leaves out an added O₂. Its bond to O is broken or made if it passes that length by 0.15 Å on both sides.", "film's_making": "The film is modelled by 8 cubic, periodic and stoichiometric cells of 174 atoms, with no surface and no hydrogen of their own. A learned potential cooled each from a melt, at 10 K/ps from 1,900 to 700 K, at no pressure. r²SCAN relaxed the cells to zero pressure, though a cube keeps a shear stress of about 1 GPa, and aged them: it put a vacancy (neutral, and +2) or a proton at each O, or a hydride beside each metal atom, relaxed, undid that and relaxed again, and kept any form that was over 0.04 eV lower with no O–O or metal–metal bond. A wider search can still find lower ones. A sputtered or ALD film isn't made so, and its structure may differ.", "known_errors": "At 14 sites of seven such defects in two compositions, r²SCAN's search was repeated with about twice the starts and paths. Two, of F and Cl in an O's place, found lower starts and hadn't ended. Of the others' 14 lowest barriers, eight stayed within 0.05 eV, and six fell, by 3 to 23%, so a lower hop is often missed. Converged again in cells four times as large, in r²SCAN at the lower cutoff, 13 barriers moved by 0.06 eV (root mean square; 4% of their mean), and one of them by about 20%. Another, which moves 26 atoms, didn't converge there. At the same structures, 94 r²SCAN barriers, none of them O₂'s, differed in VASP by 0.05 eV (root mean square; 4% of their mean), and the oxide ion's by 9%. Against the RPA at the same structures, 131 barriers of F, Cl, N₂ and the oxide ion differed by 8% in r²SCAN, 4% in HSE06, 5% in DD-PBE0 and 14% in HISS (root mean squares, over their mean of 1.3 eV). These defects' prefactors weren't tested, and nor was the harmonic approximation.", "lab_check": "We know of no measured barrier or rate that is surely this defect's, so these values are unchecked.", "cell": {"atoms": "Ga60 Zn12 O102", "side_Å": 12.86, "film's_density_g/cm³": 5.2}, "site": "cell 7, site 150, an O that was chosen beside its cell's widest void", "charges": [{"charge": "0", "start": {"it_is": "a triplet O₂ molecule", "bonds": ["O–O at 1.204 Å"], "its_anions": [{"atom": "O", "its_metals_(and_how_many_O_each_has)": "none", "Bader_charge_e": -0.06, "spin": 0.91}, {"atom": "O", "its_metals_(and_how_many_O_each_has)": "none", "Bader_charge_e": -0.01, "spin": 0.96}]}, "other_charges'_lowest_forms,_with_electrons_at_the_conduction_edge": {"−1": {"away_Å": 0.4, "over_this_start,_with_that_move_but_no_barrier_eV": {"r²SCAN": -0.59, "HSE06": -0.9, "DD-PBE0": -1.47, "HISS": -1.39, "HSE06, relaxed": -0.93}}, "−2": {"away_Å": 0.5, "over_this_start,_with_that_move_but_no_barrier_eV": {"r²SCAN": -1.23, "HSE06": -1.8, "DD-PBE0": -2.91, "HISS": -2.7, "HSE06, relaxed": -1.85}}}, "search": "12 relaxations at neighbouring places, 9 NEBs and 7 saddles, some of which may be the same", "hops": [{"hop": "O₂ moves to another place", "its_move_Å": 4.22, "saddles_on_the_way": 1, "film's_change": {"furthest_move": "O by 4.66 Å", "move_over_0.5_Å": "3 O"}, "saddle": {"its_unstable_mode_moves_most": "O", "bonds": ["O–O at 1.214 Å"], "its_anions": [{"atom": "O", "its_metals_(and_how_many_O_each_has)": "none", "Bader_charge_e": -0.01, "spin": 0.96}, {"atom": "O", "its_metals_(and_how_many_O_each_has)": "none", "Bader_charge_e": -0.1, "spin": 0.88}], "atoms_within_3.5_Å_of_the_moving_O_xyz": "O 0.00 0.00 0.00; O -0.71 0.64 0.76; O 0.41 -1.04 2.30; O -0.10 2.18 -1.37; O -2.45 0.41 -0.95; Ga 1.36 0.53 2.33; Ga -1.11 0.90 -2.36; Ga 0.12 -2.49 1.19; Ga 1.54 2.25 -0.66; O 1.79 1.89 1.17; O -1.63 -2.34 0.38; O 0.29 -0.36 -2.89; Ga -2.90 -0.94 0.21; O 2.55 0.87 -1.46; O 1.37 -2.86 -0.09", "imaginary_wavenumber_cm⁻¹": 46}, "end": {"it_is": "a triplet O₂ molecule", "bonds": ["O–O at 1.215 Å"], "its_anions": [{"atom": "O", "its_metals_(and_how_many_O_each_has)": "none", "Bader_charge_e": -0.14, "spin": 0.81}, {"atom": "O", "its_metals_(and_how_many_O_each_has)": "none", "Bader_charge_e": -0.05, "spin": 0.91}]}, "end_over_the_start_eV": {"r²SCAN": 0.87, "HSE06": 1.0, "DD-PBE0": 1.02, "HISS": 1.04, "HSE06, relaxed": 0.98}, "barrier_eV": {"r²SCAN": 1.47, "HSE06": 1.59, "DD-PBE0": 1.66, "HISS": 1.84}, "barrier's_range_across_methods": {"eV": 0.37, "percent_of_their_mean": 23}, "zero-point_change_eV": -0.04, "rates": {"100 °C": {"prefactor_THz": 2.6, "log10_of_the_rate_per_second": {"r²SCAN": -7.4, "HSE06": -9.1, "DD-PBE0": -10.1, "HISS": -12.4}, "range_in_decades": 5.0}, "250 °C": {"prefactor_THz": 1.9, "log10_of_the_rate_per_second": {"r²SCAN": -1.8, "HSE06": -3.1, "DD-PBE0": -3.8, "HISS": -5.4}, "range_in_decades": 3.6}, "400 °C": {"prefactor_THz": 1.7, "log10_of_the_rate_per_second": {"r²SCAN": 1.2, "HSE06": 0.3, "DD-PBE0": -0.2, "HISS": -1.5}, "range_in_decades": 2.8}}, "notes": ["At the saddle, a run in relaxed HSE06 failed."]}], "barriers_of_the_other_hops_that_were_found,_in_r²SCAN_at_the_lower_cutoff_eV": [1.95, 2.24], "notes": ["In r²SCAN, HSE06, DD-PBE0, HISS and relaxed HSE06, another charge's lowest form lies under the top of every hop that was found, so it may sooner change its charge in a film that has free electrons. Doing so in place may take more."]}], "note_on_the_runs": "A run of rough relaxations has up to four, with the time of all and the steps of the longest.", "run_times": ["rough r²SCAN relaxations of a search, in our DFT code, 3 runs (176 atoms): 725 to 818 s each on 8 vCPUs (AMD EPYC).", "rough r²SCAN bands, with their saddles and descents, in our DFT code, 9 runs (176 atoms): 1,069 to 13,544 s each on 8 vCPUs (AMD EPYC, AMD EPYC 9755, Intel Xeon).", "r²SCAN saddle search and single point, in our DFT code (176 atoms): 1,454 s on 16 vCPUs (Intel Xeon).", "single points in HSE06, DD-PBE0, HISS, with the search for lower states, in our DFT code, 2 runs (176 atoms): 174 to 260 s each on one H100.", "r²SCAN relaxation and single point, in our DFT code (176 atoms): 1,701 s on 16 vCPUs (Intel Xeon).", "HSE06 relaxation and single point, in our DFT code (176 atoms): 83 s on one H100.", "the whole cell's rough r²SCAN force constants, by finite differences, in our DFT code, 2 runs (176 atoms): 342 to 359 s each on one H100."]}